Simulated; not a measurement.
{"material": "P-4m2 AlGaAs₂(100) [zincblende (110)] on P6₃/m Si₃N₄(10-10)", "family": "junctions of semiconductors and insulators", "design": {"substrate": "Si3N4", "film": "AlGaAs2", "fit": 1}, "method": "One abrupt interface between two stoichiometric slabs in vacuum, at 0 K, with the film strained to the substrate. Indices are on the axes of each space group's standard setting. Each crystal was relaxed beforehand in r²SCAN+rVV10 in VASP. The learned potential PET-MAD ranked its faces and endings, and with D3 chose the arrangement, and but for magnetic metals and some other magnets set the film's thinning and inner displacements and each slab's far face, which DFT holds as they are. r²SCAN+rVV10 in our DFT code (PAW, 480 eV, dipole correction) relaxed up to 6 Å on each side of the interface, and the same atoms of each slab alone, for up to three pairs of endings. The values are those of the pair with the highest work of separation less the cost of its two cuts, which is the potential's less what the bare slabs gain in DFT. Band edges are those of the unstrained bulk crystals in HSE06, plus any spin–orbit shift from r²SCAN in VASP, lined up by the atoms' potentials in each slab's middle, and followed to the interface along any field there.", "check_against_measurements": {"summary": "The valence offsets were compared with published measurements on 103 pairs, whatever face was measured, and the conduction offsets on 40, many of them derived from measured gaps. They were 0.91 and 0.93 eV off (root mean square). Half of the valence offsets were within 0.38 eV, but 19 missed by over 1 eV, and the worst by 3.9 eV. Sorted afterwards, those with a face that is said to be made neutral by a partly filled plane, or with a warning of a field, did no better than predicting no change, and those with a gap of over 6 eV were about 1.2 eV off. The work and the dipole are unchecked. About a fifth of the library was added after this comparison: most of its magnets, ordered alloys and semimetals, every crystal of over 24 atoms, and those with Pr, Nd or a noble gas.", "properties": {"valence offset": {"bar": "missed, with a mean error in a change of 0.92 eV, against a bar of 0.35 and 1.76 for predicting no change", "least_change_taken_as_resolved": "0.95 eV"}, "conduction offset": {"bar": "missed, with a mean error in a change of 0.70 eV, against a bar of 0.35 and 1.42 for predicting no change", "least_change_taken_as_resolved": "0.95 eV"}}}, "warnings": ["Under this face, AlGaAs₂'s ordered cell has planes with unlike shares of Ga and Al, where a random alloy's are alike. So its bare levels and the values belong to this ordering and ending, and needn't be the alloy's.", "AlGaAs₂ is a small ordered cell, which stands for a crystal whose mixed atoms are usually disordered. Its gap and band edges may differ from a random one's by a few tenths of an eV.", "Nothing tests how far the two crystals would react in time, or whether this interface could be grown. Other faces, endings or oxygen contents can give very different values."], "caution": "Some of these results are doubtful; see the notes after them.", "substrate": {"formula": "Si3N4", "space_group": "P6_3/m", "lattice_lengths_A": [7.597, 7.597, 2.903], "face": "(10-10)", "cells_in_the_ending": 1, "outer_planes_before_relaxing": "Si, N₃ at 0.6 Å, Si at 1.1 Å, Si at 1.5 Å", "on_the_relaxed_bare_face": "each element's outermost atom lies at a depth of 0.0 Å for N and 0.1 Å for Si", "hse06_gap_eV": 5.79, "r2scan_rvv10_gap_without_spin_orbit_coupling_eV": 4.97, "spin_orbit_coupling_included": false, "bare_ionisation_energy_eV": 7.53, "bare_electron_affinity_eV": 1.74}, "film": {"formula": "AlGaAs2", "space_group": "P-4m2", "lattice_lengths_A": [3.996, 3.996, 5.672], "face": "(100)", "cells_in_the_ending": 1, "outer_planes_before_relaxing": "AlAs, GaAs at 2.0 Å", "on_the_relaxed_bare_face": "each element's outermost atom lies at a depth of 0.0 Å for As, 0.7 Å for Al and 2.2 Å for Ga", "note": "The lattice lengths are the unstrained crystal's, and the bare levels the strained film's.", "hse06_gap_eV": 1.75, "r2scan_rvv10_gap_without_spin_orbit_coupling_eV": 1.46, "spin_orbit_coupling_included": true, "bare_ionisation_energy_eV": 5.36, "bare_electron_affinity_eV": 3.61}, "fit": "2 cells of AlGaAs₂(100) on 2 of Si₃N₄(10-10), with [001] along [0001], in 44.1 Å² and 132 atoms; the film is strained by +2.4% and −4.9% in the plane and +0.1% along its normal", "values": {"valence_offset_eV": 0.86, "conduction_offset_eV": -3.18, "work_of_separation_J_per_m2": 2.0, "shortest_distance_across_A": 1.82, "interface_dipole_eV": -1.31, "alignment": "straddling (type I), with the lower conduction edge in AlGaAs₂ and the higher valence edge in AlGaAs₂"}, "standard_errors": {"valence_offset_eV": 0.05, "conduction_offset_eV": 0.05, "interface_dipole_eV": 0.05}, "definitions": {"valence_offset_eV": "The film's valence edge less the substrate's.", "conduction_offset_eV": "The film's conduction edge less the substrate's.", "work_of_separation_J_per_m2": "The energy to part the interface into two relaxed slabs, with the film still strained.", "shortest_distance_across_A": "The shortest distance between an atom of the substrate and one of the film.", "interface_dipole_eV": "How far joining raises the film's levels against the substrate's, from where a common vacuum level puts them.", "standard_errors": "Rough allowances for tied endings, a field in a slab, charge in r²SCAN's bands or a semimetal's gap on the k-mesh. They aren't statistical, and leave out the method's own error."}, "search": ["the learned potential PET-MAD, with D3's dispersion, relaxed 32 placings of 2 pairs of endings, and has a work of separation of 1.97 J/m² for this one", "Si₃N₄ ends, before relaxing and in one cell of its face, in Si, N₃ at 0.6 Å, Si at 1.1 Å, Si at 1.5 Å", "AlGaAs₂ ends, before relaxing and in one cell of its face, in AlAs, GaAs at 2.0 Å", "AlGaAs₂'s indices are on its ordered cell's axes, and its (100) is the (110) face of its parent zincblende"], "other_endings": ["in the same DFT with AlGaAs₂ ending in GaAs, AlAs at 2.0 Å, which ranks 0.39 J/m² behind: valence offset +0.78 eV, conduction offset −3.26 eV, dipole −1.28 eV and work of separation 1.61 J/m², with a bare ionisation energy of 5.47 eV for AlGaAs₂ and Ga–N nearest across (its joined cell's furthest atom, of Ga, moved 1.95 Å; less sure, for a field in a slab, states deep in a bare slab's gap and a rearranged joined cell)"], "bonding": "shortest distance across 1.82 Å (Al–N, the film's atom first); contacts within 1.17 times their covalent radii and 0.7 Å of both atoms' shortest: Al–N 4.5 per nm² at 1.82–1.88 Å, As–Si 2.3 per nm² at 2.47 Å, Al–Si 2.3 per nm² at 2.48 Å", "structure": {"cell_A": [[5.805, 0.0, 0.0], [0.0, 7.597, 0.0], [0.0, 0.0, 56.0]], "symbols": "Si N N N Si Si N N Si Si N N N Si Si N N N Si Si N N Si Si N N N Si Si N N N Si Si N N Si Si N N N Si Si N N N Si Si N N Si Si N N N Si Si N N N Si Si N N Si Si N N N Si Si N N N Si Si N N Si Si N N N Si Ga As Al As Ga As Al As Ga As Al As Ga As Al As Ga As Al As Ga As Al As Ga As Al As Ga As Al As Ga As Al As Ga As Al As Ga As Al As Ga As Al As", "substrate_atoms": 84, "positions_from_the_learned_potential_A": [[0.72, 7.37, 6.99], [2.18, 3.79, 6.81], [2.18, 6.57, 6.93], [0.73, 1.39, 7.11], [2.18, 2.33, 7.52], [2.18, 5.01, 7.89], [0.73, 5.27, 8.84], [2.18, 2.35, 9.27], [0.73, 2.41, 10.22], [0.72, 5.4, 10.58], [2.18, 6.23, 11.02], [0.73, 1.01, 11.24], [0.73, 3.8, 11.24], [2.18, 0.22, 11.73], [0.73, 3.58, 12.96], [2.18, 7.6, 13.44], [2.18, 2.78, 13.46], [0.73, 5.17, 13.66], [2.18, 6.0, 14.11], [2.18, 1.38, 14.49], [0.73, 1.41, 15.44], [2.18, 6.19, 15.84], [0.73, 6.22, 16.79], [0.73, 1.59, 17.16], [2.18, 2.43, 17.61], [0.73, 4.82, 17.81], [0.73, 0.0, 17.83], [2.18, 4.01, 18.31], [0.73, 7.38, 19.54], [2.18, 3.82, 20.02], [2.18, 6.58, 20.06], [0.73, 1.38, 20.21], [2.18, 2.22, 20.66], [2.18, 5.18, 21.09], [0.72, 5.22, 22.03], [2.19, 2.42, 22.37], [0.73, 2.34, 23.27], [0.74, 5.21, 23.77], [2.19, 6.0, 24.25], [0.7, 0.81, 24.08], [0.73, 3.63, 24.37], [2.12, 0.05, 24.75], [3.63, 7.37, 6.99], [5.08, 3.79, 6.81], [5.08, 6.57, 6.93], [3.63, 1.39, 7.11], [5.08, 2.33, 7.52], [5.08, 5.01, 7.89], [3.63, 5.27, 8.84], [5.08, 2.35, 9.27], [3.63, 2.41, 10.22], [3.63, 5.4, 10.58], [5.08, 6.23, 11.02], [3.63, 1.01, 11.24], [3.63, 3.8, 11.24], [5.08, 0.22, 11.73], [3.63, 3.58, 12.96], [5.08, 7.6, 13.44], [5.08, 2.78, 13.46], [3.63, 5.17, 13.66], [5.08, 6.0, 14.11], [5.08, 1.38, 14.49], [3.63, 1.41, 15.44], [5.08, 6.19, 15.84], [3.63, 6.22, 16.79], [3.63, 1.59, 17.16], [5.08, 2.43, 17.61], [3.63, 4.82, 17.81], [3.63, 0.0, 17.83], [5.08, 4.01, 18.31], [3.63, 7.38, 19.54], [5.08, 3.81, 20.02], [5.08, 6.58, 20.06], [3.62, 1.38, 20.19], [5.07, 2.2, 20.66], [5.08, 5.17, 21.08], [3.64, 5.19, 22.06], [5.06, 2.35, 22.36], [3.62, 2.36, 23.34], [3.64, 5.19, 23.82], [5.08, 6.05, 24.37], [3.56, 0.82, 24.14], [3.76, 3.62, 24.5], [5.03, 0.15, 24.7], [3.41, 1.84, 48.46], [2.19, 7.54, 49.19], [0.96, 7.53, 47.06], [5.27, 1.83, 46.92], [3.82, 1.83, 44.93], [2.32, 7.53, 44.98], [0.94, 7.53, 42.95], [5.26, 1.83, 42.95], [3.84, 1.82, 40.96], [2.35, 7.51, 40.95], [0.94, 7.53, 38.96], [5.26, 1.83, 38.96], [3.84, 1.82, 36.96], [2.35, 7.51, 36.96], [0.94, 7.53, 34.96], [5.26, 1.83, 34.96], [3.84, 1.82, 32.96], [2.35, 7.51, 32.96], [0.9, 7.54, 30.98], [5.19, 1.86, 30.84], [3.74, 1.73, 28.73], [2.51, 7.36, 29.15], [1.34, 7.29, 27.08], [5.26, 1.26, 26.87], [3.41, 5.64, 48.46], [2.19, 3.74, 49.19], [0.96, 3.73, 47.06], [5.27, 5.63, 46.92], [3.82, 5.63, 44.93], [2.32, 3.73, 44.98], [0.94, 3.73, 42.95], [5.26, 5.63, 42.95], [3.84, 5.61, 40.96], [2.35, 3.71, 40.95], [0.94, 3.73, 38.96], [5.26, 5.63, 38.96], [3.84, 5.61, 36.96], [2.35, 3.71, 36.96], [0.94, 3.73, 34.96], [5.26, 5.63, 34.96], [3.84, 5.61, 32.96], [2.35, 3.71, 32.96], [0.97, 3.68, 30.95], [5.32, 5.58, 31.07], [4.05, 5.44, 29.01], [2.21, 3.8, 28.8], [5.25, 3.44, 25.66], [0.24, 5.0, 27.46]], "relaxed_positions_A": [[0.72, 7.37, 6.99], [2.18, 3.79, 6.81], [2.18, 6.57, 6.93], [0.73, 1.39, 7.11], [2.18, 2.33, 7.52], [2.18, 5.01, 7.89], [0.73, 5.27, 8.84], [2.18, 2.35, 9.27], [0.73, 2.41, 10.22], [0.72, 5.4, 10.58], [2.18, 6.23, 11.02], [0.73, 1.01, 11.24], [0.73, 3.8, 11.24], [2.18, 0.22, 11.73], [0.73, 3.58, 12.96], [2.18, 7.6, 13.44], [2.18, 2.78, 13.46], [0.73, 5.17, 13.66], [2.18, 6.0, 14.11], [2.18, 1.38, 14.49], [0.73, 1.41, 15.44], [2.18, 6.19, 15.84], [0.73, 6.22, 16.79], [0.73, 1.59, 17.16], [2.18, 2.43, 17.61], [0.73, 4.82, 17.81], [0.73, 0.0, 17.83], [2.18, 4.01, 18.31], [0.73, 7.38, 19.54], [2.18, 3.82, 20.02], [2.18, 6.58, 20.06], [0.73, 1.38, 20.21], [2.18, 2.22, 20.66], [2.18, 5.18, 21.1], [0.72, 5.21, 22.04], [2.19, 2.41, 22.37], [0.73, 2.34, 23.28], [0.74, 5.22, 23.78], [2.19, 6.01, 24.25], [0.7, 0.81, 24.1], [0.73, 3.63, 24.38], [2.12, 0.06, 24.79], [3.63, 7.37, 6.99], [5.08, 3.79, 6.81], [5.08, 6.57, 6.93], [3.63, 1.39, 7.11], [5.08, 2.33, 7.52], [5.08, 5.01, 7.89], [3.63, 5.27, 8.84], [5.08, 2.35, 9.27], [3.63, 2.41, 10.22], [3.63, 5.4, 10.58], [5.08, 6.23, 11.02], [3.63, 1.01, 11.24], [3.63, 3.8, 11.24], [5.08, 0.22, 11.73], [3.63, 3.58, 12.96], [5.08, 7.6, 13.44], [5.08, 2.78, 13.46], [3.63, 5.17, 13.66], [5.08, 6.0, 14.11], [5.08, 1.38, 14.49], [3.63, 1.41, 15.44], [5.08, 6.19, 15.84], [3.63, 6.22, 16.79], [3.63, 1.59, 17.16], [5.08, 2.43, 17.61], [3.63, 4.82, 17.81], [3.63, 0.0, 17.83], [5.08, 4.01, 18.31], [3.63, 7.38, 19.54], [5.08, 3.81, 20.02], [5.08, 6.58, 20.06], [3.62, 1.38, 20.19], [5.07, 2.2, 20.66], [5.08, 5.17, 21.08], [3.64, 5.19, 22.06], [5.06, 2.34, 22.37], [3.61, 2.36, 23.35], [3.64, 5.2, 23.82], [5.09, 6.05, 24.38], [3.56, 0.82, 24.18], [3.76, 3.63, 24.5], [5.03, 0.15, 24.72], [3.4, 1.83, 48.51], [2.18, 7.53, 49.24], [0.94, 7.53, 47.11], [5.25, 1.83, 46.97], [3.81, 1.83, 44.98], [2.3, 7.52, 45.03], [0.93, 7.52, 43.01], [5.24, 1.83, 43.01], [3.83, 1.81, 41.01], [2.33, 7.51, 41.01], [0.93, 7.52, 39.01], [5.24, 1.83, 39.01], [3.83, 1.81, 37.01], [2.33, 7.51, 37.01], [0.93, 7.52, 35.01], [5.24, 1.83, 35.01], [3.83, 1.81, 33.01], [2.33, 7.51, 33.01], [0.9, 7.53, 31.02], [5.18, 1.86, 30.9], [3.76, 1.74, 28.8], [2.52, 7.36, 29.19], [1.34, 7.35, 27.12], [5.25, 1.29, 26.9], [3.4, 5.63, 48.51], [2.18, 3.73, 49.24], [0.94, 3.73, 47.11], [5.25, 5.63, 46.97], [3.81, 5.62, 44.98], [2.3, 3.72, 45.03], [0.93, 3.72, 43.01], [5.24, 5.63, 43.01], [3.83, 5.61, 41.01], [2.33, 3.71, 41.01], [0.93, 3.72, 39.01], [5.24, 5.63, 39.01], [3.83, 5.61, 37.01], [2.33, 3.71, 37.01], [0.93, 3.72, 35.01], [5.24, 5.63, 35.01], [3.83, 5.61, 33.01], [2.33, 3.71, 33.01], [0.97, 3.69, 30.98], [5.29, 5.57, 31.11], [4.05, 5.43, 29.04], [2.18, 3.8, 28.82], [5.24, 3.47, 25.65], [0.21, 5.03, 27.47]], "largest_force_eV_per_A": 0.013}, "notes_on_the_results": {"warnings": ["The slab of Si₃N₄ carries a field, by which its levels are put 0.33 eV higher at the interface than in its middle. The values are less sure for that.", "Alone, the slab of Si₃N₄ has states deep in its gap, as a face that isn't fully reconstructed does. Its bare levels, the dipole and the work may therefore be far from a real surface's, and so may the line-up where the crystals hardly bond.", "The joined cell has rearranged, moving an atom of Al in AlGaAs₂ by 2.0 Å, and another search could end elsewhere."]}, "run_times": ["structure search with the learned potential PET-MAD and D3 (132 atoms): 348 s on 16 vCPUs (AMD EPYC).", "r²SCAN+rVV10 potentials and edges of a bulk crystal in our DFT code, 2 runs (4 to 14 atoms): 7 s each on 16 vCPUs (AMD EPYC, Intel Xeon).", "HSE06 band edges of a bulk crystal in our DFT code, 2 runs (4 to 14 atoms): 9 to 12 s each on 16 vCPUs (AMD EPYC).", "r²SCAN+rVV10 relaxation of a slab in our DFT code, 5 runs (48 to 132 atoms): 37 to 257 s each on 16 vCPUs (AMD EPYC, Intel Xeon).", "r²SCAN+rVV10 single point of a slab in our DFT code, 5 runs (48 to 132 atoms): 26 to 180 s each on 16 vCPUs (AMD EPYC, Intel Xeon)."]}